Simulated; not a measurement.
{"material": "Fmmm Cs₂P₃(100) on Fm-3m GeTe(110)", "family": "junctions of semiconductors and insulators", "design": {"substrate": "GeTe Fm-3m", "film": "Cs2P3", "fit": 1}, "method": "One abrupt interface between two stoichiometric slabs in vacuum, at 0 K, with the film strained to the substrate. Indices are on the axes of each space group's standard setting. Each crystal was relaxed beforehand in r²SCAN+rVV10 in VASP. The learned potential PET-MAD ranked its faces and endings, and with D3 chose the arrangement, and but for magnetic metals and some other magnets set the film's thinning and inner displacements and each slab's far face, which DFT holds as they are. r²SCAN+rVV10 in our DFT code (PAW, 480 eV, dipole correction) relaxed up to 6 Å on each side of the interface, and the same atoms of each slab alone, for up to three pairs of endings. The values are those of the pair with the highest work of separation less the cost of its two cuts, which is the potential's less what the bare slabs gain in DFT. Band edges are those of the unstrained bulk crystals in HSE06, plus any spin–orbit shift from r²SCAN in VASP, lined up by the atoms' potentials in each slab's middle, and followed to the interface along any field there.", "check_against_measurements": {"summary": "The valence offsets were compared with published measurements on 103 pairs, whatever face was measured, and the conduction offsets on 40, many of them derived from measured gaps. They were 0.91 and 0.93 eV off (root mean square). Half of the valence offsets were within 0.38 eV, but 19 missed by over 1 eV, and the worst by 3.9 eV. Sorted afterwards, those with a face that is said to be made neutral by a partly filled plane, or with a warning of a field, did no better than predicting no change, and those with a gap of over 6 eV were about 1.2 eV off. The work and the dipole are unchecked. About a fifth of the library was added after this comparison: most of its magnets, ordered alloys and semimetals, every crystal of over 24 atoms, and those with Pr, Nd or a noble gas.", "properties": {"valence offset": {"bar": "missed, with a mean error in a change of 0.92 eV, against a bar of 0.35 and 1.76 for predicting no change", "least_change_taken_as_resolved": "0.95 eV"}, "conduction offset": {"bar": "missed, with a mean error in a change of 0.70 eV, against a bar of 0.35 and 1.42 for predicting no change", "least_change_taken_as_resolved": "0.95 eV"}}}, "known_limit": "Our DFT code often warns that a k-mesh, which is shifted off Γ, lacks the crystal's symmetry. For 107 bulk crystals with that warning, the HSE06 gaps were within 0.1 eV of VASP's. Its effect on the slabs is untested.", "warnings": ["Spin–orbit coupling may close or invert GeTe's gap, which these edges don't allow for, so they may be out by a few tenths of an eV.", "Nothing tests how far the two crystals would react in time, or whether this interface could be grown. Other faces, endings or oxygen contents can give very different values."], "caution": "Some of these results are doubtful; see the notes after them.", "substrate": {"formula": "GeTe", "space_group": "Fm-3m", "lattice_lengths_A": [5.945, 5.945, 5.945], "face": "(110)", "cells_in_the_ending": 1, "outer_planes_before_relaxing": "GeTe, GeTe at 2.1 Å", "on_the_relaxed_bare_face": "each element's outermost atom lies at a depth of 0.0 Å for Te and 0.3 Å for Ge", "hse06_gap_eV": 0.28, "r2scan_rvv10_gap_without_spin_orbit_coupling_eV": 0.12, "spin_orbit_coupling_included": true, "bare_ionisation_energy_eV": 4.57, "bare_electron_affinity_eV": 4.28}, "film": {"formula": "Cs2P3", "space_group": "Fmmm", "lattice_lengths_A": [9.42, 9.976, 14.971], "face": "(100)", "cells_in_the_ending": 1, "outer_planes_before_relaxing": "Cs, P₂ at 0.5 Å, Cs₂P₂ at 2.4 Å (the cut goes through a plane of Cs₂, and leaves it partly filled, with Cs)", "on_the_relaxed_bare_face": "each element's outermost atom lies at a depth of 0.0 Å for Cs and 0.4 Å for P", "note": "The lattice lengths are the unstrained crystal's, and the bare levels the strained film's.", "hse06_gap_eV": 1.39, "r2scan_rvv10_gap_without_spin_orbit_coupling_eV": 1.02, "spin_orbit_coupling_included": true, "bare_ionisation_energy_eV": 2.77, "bare_electron_affinity_eV": 1.38}, "fit": "2 cells of Cs₂P₃(100) on 6 of GeTe(110), with [010] along [1-1-1], in 149.9 Å² and 232 atoms; the film is strained by +3.2% and −2.7% in the plane and −1.0% along its normal", "values": {"valence_offset_eV": -0.18, "conduction_offset_eV": 0.93, "work_of_separation_J_per_m2": 0.35, "shortest_distance_across_A": 2.49, "interface_dipole_eV": -1.97, "alignment": "straddling (type I), with the lower conduction edge in GeTe and the higher valence edge in GeTe"}, "standard_errors": {}, "definitions": {"valence_offset_eV": "The film's valence edge less the substrate's.", "conduction_offset_eV": "The film's conduction edge less the substrate's.", "work_of_separation_J_per_m2": "The energy to part the interface into two relaxed slabs, with the film still strained.", "shortest_distance_across_A": "The shortest distance between an atom of the substrate and one of the film.", "interface_dipole_eV": "How far joining raises the film's levels against the substrate's, from where a common vacuum level puts them."}, "search": ["the learned potential PET-MAD, with D3's dispersion, relaxed 32 placings, and has a work of separation of 0.43 J/m² for this one", "GeTe ends, before relaxing and in one cell of its face, in GeTe, GeTe at 2.1 Å", "Cs₂P₃ ends, before relaxing and in one cell of its face, in Cs, P₂ at 0.5 Å, Cs₂P₂ at 2.4 Å (the cut goes through a plane of Cs₂, and leaves it partly filled, with Cs)"], "other_endings": [], "bonding": "shortest distance across 2.49 Å (P–Ge, the film's atom first); contacts within 1.17 times their covalent radii and 0.7 Å of both atoms' shortest: P–Ge 1.3 per nm² at 2.49–2.50 Å, Cs–Te 5.3 per nm² at 3.59–4.09 Å, Cs–Ge 4.0 per nm² at 3.72–4.25 Å", "structure": {"cell_A": [[8.407, 5.945, 0.0], [-8.407, 11.889, 0.0], [0.0, 0.0, 60.48]], "symbols": "Ge Te Ge Te Ge Te Ge Te Ge Te Ge Te Ge Te Ge Te Ge Te Ge Te Ge Te Ge Te Ge Te Ge Te Ge Te Ge Te Ge Te Ge Te Ge Te Ge Te Ge Te Ge Te Ge Te Ge Te Ge Te Ge Te Ge Te Ge Te Ge Te Ge Te Ge Te Ge Te Ge Te Ge Te Ge Te Ge Te Ge Te Ge Te Ge Te Ge Te Ge Te Ge Te Ge Te Ge Te Ge Te Ge Te Ge Te Ge Te Ge Te Ge Te Ge Te Ge Te Ge Te Ge Te Ge Te Ge Te Ge Te Ge Te Ge Te Ge Te Ge Te Ge Te Ge Te Ge Te Ge Te Ge Te Cs P P Cs Cs P P P P Cs Cs P P Cs Cs P P P P Cs Cs P P Cs Cs P P P P Cs Cs P P Cs Cs P P P P Cs Cs P P Cs Cs P P P P Cs Cs P P Cs Cs P P P P Cs Cs P P Cs Cs P P P P Cs Cs P P Cs Cs P P P P Cs Cs P P Cs Cs P P P P Cs Cs P P Cs Cs P P P P Cs", "substrate_atoms": 132, "positions_from_the_learned_potential_A": [[-4.2, 6.12, 7.47], [-4.2, 8.83, 7.18], [-2.1, 8.98, 9.07], [-2.1, 5.88, 9.31], [-4.2, 6.14, 11.59], [-4.2, 8.86, 11.51], [-2.1, 8.92, 13.54], [-2.1, 5.94, 13.54], [4.2, 11.89, 15.65], [-4.2, 8.92, 15.65], [-2.1, 8.92, 17.75], [-2.1, 5.94, 17.75], [-4.2, 5.94, 19.85], [-4.2, 8.92, 19.85], [-2.1, 8.92, 21.95], [-2.1, 5.94, 21.95], [-4.2, 6.13, 23.91], [-4.25, 8.88, 24.05], [-2.1, 8.92, 26.24], [-2.05, 5.95, 26.17], [4.12, 11.49, 28.81], [-4.08, 8.96, 28.26], [-4.2, 12.06, 7.47], [-4.2, 14.77, 7.18], [-2.1, 14.93, 9.07], [-2.1, 11.82, 9.31], [-4.2, 12.08, 11.59], [-4.2, 14.81, 11.51], [-2.1, 14.86, 13.54], [-2.1, 11.89, 13.54], [-4.2, 11.89, 15.65], [-4.2, 14.86, 15.65], [-2.1, 14.86, 17.75], [-2.1, 11.89, 17.75], [-4.2, 11.89, 19.85], [-4.2, 14.86, 19.85], [-2.1, 14.86, 21.95], [-2.1, 11.89, 21.95], [-4.09, 12.04, 24.02], [-4.22, 14.81, 23.97], [-2.12, 14.82, 26.19], [-2.16, 11.89, 26.16], [-4.13, 11.74, 28.03], [-4.19, 14.84, 28.09], [0.0, 0.17, 7.47], [0.0, 2.89, 7.18], [2.11, 3.04, 9.07], [-6.3, 11.82, 9.31], [0.0, 0.19, 11.59], [-0.0, 2.92, 11.51], [2.1, 2.97, 13.54], [-6.31, 11.89, 13.54], [0.0, 0.0, 15.65], [0.0, 2.97, 15.65], [2.1, 2.97, 17.75], [-6.31, 11.89, 17.75], [0.0, 0.0, 19.85], [0.0, 2.97, 19.85], [2.1, 2.97, 21.95], [-6.31, 11.89, 21.95], [0.03, 17.66, 23.89], [0.01, 3.02, 23.97], [2.1, 2.97, 26.21], [-6.33, 11.88, 26.25], [-0.04, 0.29, 28.04], [-0.02, 3.0, 28.09], [0.0, 6.12, 7.47], [0.0, 8.83, 7.18], [2.11, 8.98, 9.07], [2.1, 5.88, 9.31], [0.0, 6.14, 11.59], [-0.0, 8.86, 11.51], [2.1, 8.92, 13.54], [2.1, 5.94, 13.54], [0.0, 5.94, 15.65], [-0.0, 8.92, 15.65], [2.1, 8.92, 17.75], [2.1, 5.94, 17.75], [0.0, 5.94, 19.85], [-0.0, 8.92, 19.85], [2.1, 8.92, 21.95], [2.1, 5.94, 21.95], [-0.11, 5.79, 24.03], [0.04, 8.95, 24.04], [2.08, 8.96, 26.45], [2.12, 5.96, 26.26], [-0.08, 6.09, 28.03], [-0.14, 8.86, 28.26], [0.0, 12.06, 7.47], [0.0, 14.77, 7.18], [-6.3, 8.98, 9.07], [2.1, 11.82, 9.31], [0.0, 12.08, 11.59], [-0.0, 14.81, 11.51], [2.1, 14.86, 13.54], [2.1, 11.89, 13.54], [0.0, 11.89, 15.65], [-0.0, 14.86, 15.65], [2.1, 14.86, 17.75], [2.1, 11.89, 17.75], [0.0, 11.89, 19.85], [-0.0, 14.86, 19.85], [2.1, 14.86, 21.95], [2.1, 11.89, 21.95], [-0.0, 11.7, 23.91], [0.02, 14.91, 24.0], [2.12, 14.82, 26.46], [2.1, 11.89, 26.95], [0.06, 12.28, 28.79], [-0.23, 14.9, 28.26], [4.21, 6.12, 7.47], [4.21, 8.83, 7.18], [-2.1, 3.04, 9.07], [6.31, 5.88, 9.31], [4.21, 6.14, 11.59], [4.2, 8.86, 11.51], [-2.1, 2.97, 13.54], [6.31, 5.94, 13.54], [4.2, 5.94, 15.65], [4.2, 8.92, 15.65], [6.31, 8.92, 17.75], [6.31, 5.94, 17.75], [4.2, 5.94, 19.85], [4.2, 8.92, 19.85], [6.31, 8.92, 21.95], [6.31, 5.94, 21.95], [4.18, 6.12, 23.88], [4.17, 8.87, 24.0], [-2.09, 3.02, 26.19], [6.3, 5.95, 26.2], [4.25, 5.66, 28.05], [4.42, 8.88, 28.26], [-6.32, 10.39, 53.3], [2.59, 2.03, 52.82], [1.58, 3.9, 52.82], [4.57, 4.32, 50.94], [-0.43, 1.62, 50.97], [1.04, 4.84, 50.97], [-5.3, 12.98, 50.96], [1.47, 3.87, 49.1], [2.66, 2.06, 49.1], [-2.13, 4.45, 48.61], [-6.33, 10.39, 48.59], [-1.47, 8.06, 48.22], [-2.78, 9.76, 48.22], [0.26, 1.68, 46.36], [3.89, 4.25, 46.36], [-3.36, 10.68, 46.36], [-0.88, 7.15, 46.37], [-2.74, 9.78, 44.51], [-1.51, 8.02, 44.51], [2.08, 7.42, 44.03], [-2.13, 4.45, 44.03], [2.69, 2.09, 43.55], [1.46, 3.84, 43.54], [4.46, 4.65, 41.7], [-0.31, 1.27, 41.7], [0.85, 4.73, 41.69], [-5.09, 13.09, 41.7], [1.46, 3.84, 39.84], [2.69, 2.08, 39.85], [-2.13, 4.45, 39.37], [2.08, 7.42, 39.37], [-1.51, 8.04, 38.89], [-2.75, 9.78, 38.88], [0.26, 1.68, 37.03], [3.89, 4.25, 37.03], [-3.36, 10.68, 37.03], [-0.88, 7.15, 37.04], [-2.79, 9.75, 35.17], [-1.46, 8.07, 35.18], [2.15, 7.44, 34.76], [-2.15, 4.51, 34.8], [2.83, 2.18, 34.55], [1.34, 3.7, 34.53], [-2.84, 15.59, 31.44], [-1.38, 2.33, 31.43], [1.03, 4.78, 32.75], [-5.19, 13.05, 32.73], [1.86, 4.0, 30.96], [2.36, 1.95, 30.96], [2.15, 7.35, 30.6], [2.09, 7.42, 53.3], [2.59, 10.95, 52.82], [1.58, 12.81, 52.82], [-3.84, 7.3, 50.94], [-0.43, 10.53, 50.97], [1.04, 13.76, 50.97], [3.1, 10.0, 50.96], [1.47, 12.78, 49.1], [2.66, 10.98, 49.1], [-2.13, 13.37, 48.61], [2.08, 7.42, 48.59], [6.94, 5.09, 48.22], [5.63, 6.79, 48.22], [0.26, 10.59, 46.36], [-4.52, 7.22, 46.36], [5.05, 7.71, 46.36], [-0.88, 16.06, 46.37], [5.67, 6.81, 44.51], [6.89, 5.05, 44.51], [-6.33, 10.39, 44.03], [-2.13, 13.37, 44.03], [2.69, 11.01, 43.55], [1.46, 12.76, 43.54], [-3.95, 7.62, 41.7], [-0.31, 10.19, 41.7], [0.85, 13.65, 41.69], [3.32, 10.12, 41.7], [1.46, 12.75, 39.84], [2.69, 11.0, 39.85], [-2.13, 13.36, 39.37], [-6.33, 10.39, 39.37], [6.9, 5.06, 38.89], [5.66, 6.81, 38.88], [0.26, 10.59, 37.03], [-4.52, 7.22, 37.03], [5.05, 7.71, 37.03], [-0.88, 16.06, 37.04], [5.7, 6.83, 35.17], [6.86, 5.04, 35.18], [-6.4, 10.4, 34.74], [-2.07, 13.32, 34.8], [2.6, 10.95, 34.15], [1.57, 12.81, 34.15], [-3.61, 7.45, 31.97], [-0.68, 10.42, 31.92], [0.64, 13.56, 32.36], [3.57, 10.24, 32.35], [1.71, 12.92, 30.57], [2.46, 10.86, 30.58], [-6.36, 10.5, 30.59]], "relaxed_positions_A": [[-4.2, 6.12, 7.47], [-4.2, 8.83, 7.18], [-2.1, 8.98, 9.07], [-2.1, 5.88, 9.31], [-4.2, 6.14, 11.59], [-4.2, 8.86, 11.51], [-2.1, 8.92, 13.54], [-2.1, 5.94, 13.54], [4.2, 11.89, 15.65], [-4.2, 8.92, 15.65], [-2.1, 8.92, 17.75], [-2.1, 5.94, 17.75], [-4.2, 5.94, 19.85], [-4.2, 8.92, 19.85], [-2.1, 8.92, 21.95], [-2.1, 5.94, 21.95], [-4.15, 6.14, 23.89], [-4.22, 8.88, 24.04], [-2.1, 8.91, 26.28], [-2.06, 5.92, 26.14], [4.14, 11.48, 28.78], [-4.1, 8.96, 28.3], [-4.2, 12.06, 7.47], [-4.2, 14.77, 7.18], [-2.1, 14.93, 9.07], [-2.1, 11.82, 9.31], [-4.2, 12.08, 11.59], [-4.2, 14.81, 11.51], [-2.1, 14.86, 13.54], [-2.1, 11.89, 13.54], [-4.2, 11.89, 15.65], [-4.2, 14.86, 15.65], [-2.1, 14.86, 17.75], [-2.1, 11.89, 17.75], [-4.2, 11.89, 19.85], [-4.2, 14.86, 19.85], [-2.1, 14.86, 21.95], [-2.1, 11.89, 21.95], [-4.12, 12.08, 24.01], [-4.23, 14.85, 23.97], [-2.14, 14.81, 26.22], [-2.15, 11.88, 26.14], [-4.15, 11.74, 27.98], [-4.14, 14.81, 28.14], [0.0, 0.17, 7.47], [0.0, 2.89, 7.18], [2.11, 3.04, 9.07], [-6.3, 11.82, 9.31], [0.0, 0.19, 11.59], [-0.0, 2.92, 11.51], [2.1, 2.97, 13.54], [-6.31, 11.89, 13.54], [0.0, 0.0, 15.65], [0.0, 2.97, 15.65], [2.1, 2.97, 17.75], [-6.31, 11.89, 17.75], [0.0, 0.0, 19.85], [0.0, 2.97, 19.85], [2.1, 2.97, 21.95], [-6.31, 11.89, 21.95], [0.01, 17.6, 23.88], [0.02, 2.97, 23.97], [2.1, 2.96, 26.28], [-6.34, 11.87, 26.22], [-0.06, 0.33, 28.0], [-0.06, 3.0, 28.14], [0.0, 6.12, 7.47], [0.0, 8.83, 7.18], [2.11, 8.98, 9.07], [2.1, 5.88, 9.31], [0.0, 6.14, 11.59], [-0.0, 8.86, 11.51], [2.1, 8.92, 13.54], [2.1, 5.94, 13.54], [0.0, 5.94, 15.65], [0.0, 8.92, 15.65], [2.1, 8.92, 17.75], [2.1, 5.94, 17.75], [0.0, 5.94, 19.85], [0.0, 8.92, 19.85], [2.1, 8.92, 21.95], [2.1, 5.94, 21.95], [-0.09, 5.75, 24.01], [0.02, 8.93, 24.04], [2.09, 8.94, 26.5], [2.14, 5.95, 26.22], [-0.05, 6.07, 27.98], [-0.1, 8.84, 28.29], [0.0, 12.06, 7.47], [0.0, 14.77, 7.18], [-6.3, 8.98, 9.07], [2.1, 11.82, 9.31], [0.0, 12.08, 11.59], [-0.0, 14.81, 11.51], [2.1, 14.86, 13.54], [2.1, 11.89, 13.54], [0.0, 11.89, 15.65], [0.0, 14.86, 15.65], [2.1, 14.86, 17.75], [2.1, 11.89, 17.75], [0.0, 11.89, 19.85], [0.0, 14.86, 19.85], [2.1, 14.86, 21.95], [2.1, 11.89, 21.95], [-0.06, 11.69, 23.88], [0.03, 14.85, 23.99], [2.11, 14.82, 26.5], [2.1, 11.88, 26.94], [0.06, 12.28, 28.78], [-0.19, 14.91, 28.24], [4.21, 6.12, 7.47], [4.21, 8.83, 7.18], [-2.1, 3.04, 9.07], [6.31, 5.88, 9.31], [4.21, 6.14, 11.59], [4.2, 8.86, 11.51], [-2.1, 2.97, 13.54], [6.31, 5.94, 13.54], [4.2, 5.94, 15.65], [4.2, 8.92, 15.65], [6.31, 8.92, 17.75], [6.31, 5.94, 17.75], [4.2, 5.94, 19.85], [4.2, 8.92, 19.85], [6.31, 8.92, 21.95], [6.31, 5.94, 21.95], [4.19, 6.17, 23.88], [4.17, 8.91, 23.99], [-2.07, 3.01, 26.21], [6.31, 5.93, 26.14], [4.27, 5.6, 28.0], [4.39, 8.84, 28.24], [-6.31, 10.39, 53.28], [2.61, 2.03, 52.8], [1.59, 3.89, 52.8], [4.58, 4.32, 50.92], [-0.42, 1.61, 50.95], [1.06, 4.84, 50.95], [-5.29, 12.97, 50.94], [1.49, 3.86, 49.09], [2.67, 2.06, 49.08], [-2.12, 4.45, 48.59], [-6.32, 10.39, 48.57], [-1.46, 8.06, 48.2], [-2.77, 9.76, 48.2], [0.27, 1.67, 46.34], [3.9, 4.24, 46.34], [-3.35, 10.68, 46.34], [-0.87, 7.14, 46.35], [-2.73, 9.78, 44.49], [-1.5, 8.02, 44.49], [2.09, 7.42, 44.01], [-2.11, 4.45, 44.01], [2.71, 2.09, 43.53], [1.47, 3.84, 43.52], [4.47, 4.65, 41.68], [-0.3, 1.27, 41.68], [0.86, 4.73, 41.67], [-5.08, 13.09, 41.68], [1.47, 3.84, 39.82], [2.7, 2.08, 39.83], [-2.11, 4.44, 39.35], [2.09, 7.42, 39.35], [-1.5, 8.03, 38.87], [-2.73, 9.78, 38.86], [0.27, 1.67, 37.01], [3.9, 4.24, 37.01], [-3.35, 10.68, 37.01], [-0.87, 7.14, 37.02], [-2.76, 9.76, 35.14], [-1.47, 8.05, 35.15], [2.15, 7.4, 34.77], [-2.05, 4.47, 34.83], [2.64, 2.04, 34.5], [1.55, 3.87, 34.49], [-3.2, 15.79, 31.78], [-1.03, 2.05, 31.76], [0.92, 4.76, 32.65], [-5.13, 13.05, 32.66], [1.83, 3.99, 30.85], [2.37, 1.92, 30.86], [2.22, 7.3, 30.66], [2.1, 7.42, 53.28], [2.61, 10.95, 52.8], [1.59, 12.81, 52.8], [-3.83, 7.29, 50.92], [-0.42, 10.53, 50.95], [1.06, 13.76, 50.95], [3.12, 10.0, 50.94], [1.49, 12.78, 49.09], [2.67, 10.98, 49.08], [-2.12, 13.36, 48.59], [2.09, 7.42, 48.57], [6.95, 5.09, 48.2], [5.64, 6.79, 48.2], [0.27, 10.59, 46.34], [-4.5, 7.22, 46.34], [5.06, 7.7, 46.34], [-0.87, 16.06, 46.35], [5.68, 6.81, 44.49], [6.9, 5.05, 44.49], [-6.32, 10.39, 44.01], [-2.11, 13.36, 44.01], [2.71, 11.01, 43.53], [1.47, 12.75, 43.52], [-3.93, 7.62, 41.68], [-0.3, 10.19, 41.68], [0.86, 13.65, 41.67], [3.33, 10.12, 41.68], [1.47, 12.75, 39.82], [2.7, 10.99, 39.83], [-2.11, 13.36, 39.35], [-6.32, 10.39, 39.35], [6.91, 5.06, 38.87], [5.67, 6.81, 38.86], [0.27, 10.59, 37.01], [-4.5, 7.22, 37.01], [5.06, 7.7, 37.01], [-0.87, 16.06, 37.02], [5.7, 6.82, 35.14], [6.89, 5.04, 35.14], [-6.38, 10.41, 34.77], [-2.16, 13.35, 34.83], [2.72, 11.02, 34.12], [1.47, 12.73, 34.11], [-3.69, 7.54, 32.11], [-0.54, 10.28, 32.09], [0.61, 13.52, 32.32], [3.59, 10.24, 32.33], [1.7, 12.89, 30.56], [2.5, 10.86, 30.56], [-6.43, 10.52, 30.65]], "largest_force_eV_per_A": 0.039}, "notes_on_the_results": {"warnings": ["Cs₂P₃'s bare levels, and so the dipole, are those of its partly filled plane, and may be far from a real surface's. So may the line-up, where the crystals hardly bond.", "The joined cell has rearranged, moving an atom of Cs in Cs₂P₃ by 1.2 Å, and another search could end elsewhere."]}, "run_times": ["structure search with the learned potential PET-MAD and D3 (232 atoms): 473 s on 16 vCPUs (AMD EPYC).", "r²SCAN+rVV10 potentials and edges of a bulk crystal in our DFT code, 2 runs (2 to 10 atoms): 3 to 7 s each on 16 vCPUs (AMD EPYC).", "HSE06 band edges of a bulk crystal in our DFT code, 2 runs (2 to 10 atoms): 5 to 12 s each on 16 vCPUs (AMD EPYC, Intel Xeon).", "r²SCAN+rVV10 relaxation of a slab in our DFT code, 4 runs (100 to 232 atoms): 174 to 3,876 s each on 16 vCPUs (AMD EPYC, Intel Xeon).", "r²SCAN+rVV10 single point of a slab in our DFT code, 3 runs (100 to 232 atoms): 59 to 1,052 s each on 16 vCPUs (AMD EPYC, Intel Xeon)."]}